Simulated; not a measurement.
{"property": "nucleation of a metal on a surface: a small cluster, flat against heaped", "metal": "Ti", "atoms": 4, "substrate": "Mo(110)", "series": ["Ti clusters on Mo(110), by the number of atoms", "Clusters of 4 atoms on Mo(110), by the metal", "Clusters of 4 Ti atoms, by the substrate"], "slab": "The slab was cut from the bulk crystal, and its lowest 48 atoms are held. Its cell has 96 atoms.", "method": "Plane-wave PAW DFT, with a dipole correction, a 3×3 k-mesh and 0.15 eV of Gaussian smearing, from which the energies are extrapolated to none. r²SCAN+rVV10 (cutoff 450 eV) chose the structures. RPBE (420 eV) and PBEsol (420 eV) relaxed those again wherever they give a value, with no wider search. Each of these has its own lattice constant. In the DFT code each final energy had a search for lower electronic states with collinear spins, which doesn't try every magnetic order. There is no spin–orbit, zero-point or thermal term, and no vibrations were calculated. The free atom is in each method's lowest state, which needn't be the real atom's.", "search": "The learned potentials PET-MAD-S v1.6.0 and PET-OMat-S v1.0.0 (with D3) relaxed 216 random, grown and altered starts, and any that split or came within 4.3 Å of its periodic image was dropped. r²SCAN+rVV10 at 450 eV on a 2×2 k-mesh shifted off Γ began to relax 6 of their low structures, and went on with 4, of which 2 had the full settings. A potential also chose some of the relaxations' steps, but every structure here ends on DFT's own forces (at most 0.06 eV/Å, or 0.08 in the other relaxed methods).", "definitions": "A cluster is heaped if an atom sits on top of others, or stands over 1.2 Å above one and clearly further from the slab, so an upright one counts. Any other is called flat, and can be tilted, puckered or even three-dimensional. Either may be a saddle. One under which a bond of the slab has parted counts apart, as reacted. Reactions, alloying and defects weren't searched for. But for their difference, the energies are of the lower of flat and heaped, and a positive binding is a gain.", "known_errors": "This method missed our own marks against measurements. In r²SCAN+rVV10, dimers' binding on metals had a median error of 47% (0.09 eV; always guessing the measured median gives 34%), too strong in 6 of 14, with the right sign in 10 of 11 changes over 0.1 eV. Lone atoms' binding, nearly all on metals, had a median error of 26% (0.53 eV; always guessing the measured median gives 15%), too strong in 21 of 26, with the right sign in 48 of 62 changes over 0.1 eV. Whether the flat cluster of six is the lower gave the observed wetting in 50 of 59 pairs, and wrongly said 'wets' in 9 and 'does not wet' in 0, while guessing that metals alone are wetted gets 50. No nitride, silica or passivated face was among these. A search of twice the effort from another seed, on 25 random pairs of this sort, ended over 0.1 eV lower for 8 of 129 structures and as much higher for 1 (by at most 1.2 eV, or 11% of that one's binding against free atoms). It found 6 forms that the first hadn't, and missed 3. With a denser mesh (and a metal one layer thicker) or a wider sheet, the binding per atom of 12 clusters of four against free atoms moved by at most 0.09 eV (2%). Heaped less flat moved by at most 0.11 eV (10% of its mean size), but for one case whose new search missed the lowest heap, by 2.0 eV.", "energies_eV": {"heaped less flat, for the whole cluster (positive if flat is lower)": {"r²SCAN+rVV10": 2.89, "RPBE": 2.7, "PBEsol": 3.18}, "binding per atom, against lone adatoms": {"r²SCAN+rVV10": 0.27, "RPBE": 0.34, "PBEsol": 0.43}, "binding of the last atom, against a lone adatom": {"r²SCAN+rVV10": 0.52, "RPBE": 0.62, "PBEsol": 0.74}, "energy per atom over the bulk metal": {"r²SCAN+rVV10": -0.24, "RPBE": -0.21, "PBEsol": -0.25}, "binding per atom, against free atoms": {"r²SCAN+rVV10": 5.11, "RPBE": 5.02, "PBEsol": 6.07}, "binding against two clusters, of 2 and 2 atoms": {"r²SCAN+rVV10": 0.81, "RPBE": 0.81, "PBEsol": 0.92}}, "agreement_on_the_sign": {"heaped less flat, for the whole cluster (positive if flat is lower)": "all 3 methods agree", "binding per atom, against lone adatoms": "all 3 methods agree"}, "structures_in_r²SCAN+rVV10": {"surface_cell_ang": [[10.89, -7.7], [7.26, 10.27]], "flat": {"shape": "planar", "raised_atoms": 0, "distances_between_neighbours_ang": [2.82, 2.82, 2.83, 2.83, 3.05], "each_atom's_nearest_in_the_slab_ang": ["Mo 2.53, Mo 2.63", "Mo 2.55, Mo 2.55, Mo 2.90", "Mo 2.55, Mo 2.55, Mo 2.90", "Mo 2.53, Mo 2.63"], "heights_over_the_clean_slab's_highest_atom_but_H_ang": [2.08, 2.05, 2.05, 2.08], "largest_move_of_a_slab_atom_but_H_ang": 0.07, "bader_charge_e": 2.44, "atoms'_Hirshfeld_moments_muB": [0.0, 0.9, -0.9, 0.0], "moment_of_the_cell_muB": 0.0, "work_function_eV": 3.8, "binding_within_the_cluster_lifted_off_and_frozen_eV": 5.25, "binding_of_that_frozen_cluster_to_the_slab_eV": 15.2, "distance_to_its_periodic_image_ang": 8.6, "atoms_from_its_middle_ang": ["Ti -0.88 -1.25 0.01", "Ti -1.94 1.37 -0.01", "Ti 1.94 -1.37 -0.01", "Ti 0.88 1.25 0.01"], "nearest_slab_atoms_ang": ["Mo 0.00 0.00 -2.01", "Mo -2.74 -0.02 -1.99", "Mo 2.74 0.01 -1.99", "Mo 0.90 -2.58 -1.99", "Mo -0.90 2.58 -1.99", "Mo 1.83 2.59 -2.05", "Mo -1.83 -2.59 -2.05", "Mo -3.64 2.58 -2.02", "Mo 3.65 -2.58 -2.02"]}, "heaped": {"shape": "three-dimensional", "raised_atoms": 1, "distances_between_neighbours_ang": [2.74, 2.74, 2.76, 2.79, 2.79, 3.06], "each_atom's_nearest_in_the_slab_ang": ["Mo 4.28", "Mo 2.60, Mo 2.60, Mo 2.94", "Mo 2.56, Mo 2.66", "Mo 2.56, Mo 2.66"], "heights_over_the_clean_slab's_highest_atom_but_H_ang": [4.27, 2.11, 2.09, 2.09], "largest_move_of_a_slab_atom_but_H_ang": 0.07, "bader_charge_e": 1.97, "atoms'_Hirshfeld_moments_muB": [2.3, 0.3, 0.9, 0.9], "moment_of_the_cell_muB": 4.2, "work_function_eV": 3.88, "binding_within_the_cluster_lifted_off_and_frozen_eV": 6.11, "binding_of_that_frozen_cluster_to_the_slab_eV": 11.45, "distance_to_its_periodic_image_ang": 9.5, "atoms_from_its_middle_ang": ["Ti -0.10 0.07 1.63", "Ti 1.30 -0.92 -0.53", "Ti 0.28 1.67 -0.55", "Ti -1.49 -0.82 -0.55"], "nearest_slab_atoms_ang": ["Mo -0.62 0.44 -2.60", "Mo 0.26 -2.14 -2.57", "Mo 2.11 0.47 -2.57", "Mo 1.20 3.03 -2.65", "Mo -2.46 -2.14 -2.65", "Mo 3.01 -2.13 -2.60", "Mo -1.54 3.01 -2.59", "Mo -3.35 0.45 -2.59"]}}, "lone_adatom": {"binding_against_the_free_atom_eV": {"r²SCAN+rVV10": 4.84, "RPBE": 4.67, "PBEsol": 5.64}, "in_r²SCAN+rVV10": {"each_atom's_nearest_in_the_slab_ang": ["Mo 2.53, Mo 2.53, Mo 2.90, Mo 2.90"], "heights_over_the_clean_slab's_highest_atom_but_H_ang": [1.97], "largest_move_of_a_slab_atom_but_H_ang": 0.08, "bader_charge_e": 0.76, "atoms'_Hirshfeld_moments_muB": [1.2], "moment_of_the_cell_muB": 1.3, "work_function_eV": 4.29}}, "free_atom's_unpaired_electrons": {"r²SCAN+rVV10": 4.0, "RPBE": 3.7, "PBEsol": 4.0}, "bulk_metal_cohesive_energy_eV": {"r²SCAN+rVV10": 4.87, "RPBE": 4.81, "PBEsol": 5.82}, "clean_slab_in_r²SCAN+rVV10": {"work_function_eV": 4.75}, "other_runs": "Those of the lone adatom, the clean slab and the other references are in this pair's record of two atoms, and each smaller cluster's in its own.", "run_times": ["search for a cluster's structures on the learned potential PET-MAD-S v1.6.0 (100 atoms): 473 s on 8 vCPUs (AMD EPYC).", "search for a cluster's structures on the learned potential PET-OMat-S v1.0.0 (100 atoms): 306 s on 8 vCPUs (Intel Xeon).", "r²SCAN+rVV10 points of a first look at a cluster (first steps chosen on PET-MAD-S v1.6.0, corrected to them), in the DFT code, 4 runs (100 atoms): 342 to 807 s each on 16 vCPUs (AMD EPYC, Intel Xeon).", "r²SCAN+rVV10 points of a first look at a cluster (first steps chosen on PET-OMat-S v1.0.0, corrected to them), in the DFT code, 2 runs (100 atoms): 425 to 2,321 s each on 16 vCPUs (AMD EPYC, Intel Xeon).", "r²SCAN+rVV10 points that relax a cluster (first steps chosen on PET-MAD-S v1.6.0, corrected to them), in the DFT code, 3 runs (100 atoms): 400 to 2,172 s each on 16 vCPUs (AMD EPYC, AMD EPYC 9755, Intel Xeon 6975P-C).", "r²SCAN+rVV10 points that relax a cluster, with the search for lower states (first steps chosen on PET-OMat-S v1.0.0, corrected to them), in the DFT code (100 atoms): 1,940 s on 32 vCPUs (AMD EPYC 9755).", "r²SCAN+rVV10 points that relax a cluster, with the search for lower states (first steps chosen on PET-MAD-S v1.6.0, corrected to them), in the DFT code (100 atoms): 2,679 s on 32 vCPUs (AMD EPYC 9755).", "RPBE points that relax a cluster, with the search for lower states (first steps chosen on PET-OMat-S v1.0.0, corrected to them), in the DFT code (100 atoms): 736 s on 32 vCPUs (AMD EPYC 9755).", "PBEsol points that relax a cluster, with the search for lower states (first steps chosen on PET-OMat-S v1.0.0, corrected to them), in the DFT code (100 atoms): 615 s on 32 vCPUs (AMD EPYC 9755).", "r²SCAN+rVV10 single points of a cluster lifted off its slab, with the search for lower states, in the DFT code, 2 runs (4 atoms): 965 to 1,015 s each on 8 vCPUs (AMD EPYC 9755).", "RPBE points that relax a cluster, with the search for lower states (first steps chosen on PET-MAD-S v1.6.0, corrected to them), in the DFT code (100 atoms): 1,505 s on 32 vCPUs (AMD EPYC 9755).", "PBEsol points that relax a cluster, with the search for lower states (first steps chosen on PET-MAD-S v1.6.0, corrected to them), in the DFT code (100 atoms): 775 s on 32 vCPUs (AMD EPYC 9755)."]}